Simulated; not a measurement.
{"formula": "YRhPd4", "space_group": "Cmmm", "property": "Bader charges", "method": {"name": "r²SCAN, with Bader's analysis of the density", "program": "our DFT code", "known_error": "In our tests on over 100 crystals, our DFT code's and VASP's mean charges of an element differed by 0.01 e in the median, and by about 0.3 e at most, in perchlorates, where our DFT code's match a calculation with all the electrons."}, "notes": ["Sites are numbered by element in the order of the structure's list, and are given only where an element's atoms differ by 0.05 e or more.", "A Bader charge is not an oxidation state: in a salt it's usually smaller, and in an alloy it also counts how the atoms share the space.", "Our own script averages the atoms' charges, and gives any maximum of the density on a bond between two like atoms of a non-metal or metalloid to those atoms.", "Electrons between the atoms, as in an electride, count as an atom's unless the density has a maximum there."], "structure": {"cell": {"a": 5.257, "b": 8.996, "c": 4.427}, "sites": [["Y", "2a", 0, 0, 0], ["Pd", "4f", 0.25, 0.25, 0.5], ["Pd", "4i", 0, 0.3377, 0], ["Rh", "2c", 0.5, 0, 0.5]], "relaxed_in": "r²SCAN", "starting_structure": "a guess, made by putting other elements into a known structure and scaling its cell"}, "values": {"mean_charges_e": {"Y": 1.9, "Rh": -0.29, "Pd": -0.4}, "charges_of_unlike_sites_e": {"Pd1": -0.35, "Pd2": -0.45}, "mean_basin_volumes_Å3": {"Y": 15.5, "Pd": 17.8, "Rh": 18.1}}, "ground_state": {"method": "r²SCAN", "program": "our DFT code", "energy_above_hull_meV_per_atom": 130, "magnetic_order": "none"}, "run_times": {"this_property": ["Our DFT code, r²SCAN single point with Bader charges (6 atoms, 864 k-points): 12 s on 4 vCPUs (AMD EPYC)."]}}